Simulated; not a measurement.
{"formula": "Zr2Ta3Ga4", "space_group": "P2_1/c", "property": "plasma frequency and Fermi velocity", "method": {"name": "r²SCAN", "program": "The DFT code and BoltzTraP2 26.3.1", "known_error": "In our tests on 28 metals, its plasma frequencies missed the measured ones by 13% in the median and were mostly too high, most of all in the magnets Fe and FeSn, at 1.7 and 2.6 times the measured."}, "notes": ["BoltzTraP2 interpolated the bands from 1358 irreducible k-points. The sums over the Fermi surface are at 300 K, without spin–orbit coupling. The plasma frequency is Drude's, unscreened. All electrons are taken to have one mean free path λ, which isn't calculated. Correlations that make electrons heavier are left out."], "structure": {"cell": {"a": 7.034, "b": 7.018, "c": 6.838, "beta": 109.83}, "sites": [["Zr", "4e", 0.3119, 0.1658, 0.4353], ["Ta", "2a", 0, 0, 0], ["Ta", "4e", 0.2451, 0.6867, 0.2552], ["Ga", "4e", 0.0197, 0.1274, 0.6339], ["Ga", "4e", 0.425, 0.5316, 0.6446]], "relaxed_in": "r²SCAN", "starting_structure": "a guess, made by putting other elements into another crystal's structure, and relaxing or resizing it with learned potentials"}, "values": {"plasma_frequency_eV": 2.43, "rms_fermi_velocity_1e5_m_per_s": 2.79, "resistivity_times_mean_free_path_1e-16_ohm_m2": 25.2, "lowest_plasma_frequency_eV": 2.05, "highest_plasma_frequency_eV": 2.73, "resistivity_times_mean_free_path_along_best_axis_1e-16_ohm_m2": 19.8, "resistivity_times_mean_free_path_along_worst_axis_1e-16_ohm_m2": 33.8}, "ground_state": {"method": "r²SCAN", "program": "dft", "energy_above_hull_meV_per_atom": 0, "magnetic_order": "none"}, "notes_on_the_results": {"notes": ["The plasma frequency is 2.73 eV at 5° from a, 2.47 along b and 2.05 at 5° from the normal to the ab plane, with a root mean square of 2.43. On their own k-mesh, these sums have 0.52 states per eV and atom at the Fermi level.", "The resistivity times λ is 19.8 × 10⁻¹⁶ Ω m² at 4° from a, 25.8 along b and 33.8 at 4° from the normal to the ab plane, with a harmonic mean of 25.2."]}, "run_times": {"this_property": ["r²SCAN single point with band energies, 8 runs (18 atoms, 150 k-points): from 20 s (bands at 75 k-points) to 69 s (bands at 679 k-points) on 16 vCPUs (AMD EPYC), summing to 5.4 min.", "BoltzTraP2, band interpolation and Boltzmann transport, 4 runs (18 atoms, 8 bands): from 3 s (75 irreducible k-points) to 8 s (1,358 irreducible k-points) on 4 vCPUs (Intel Xeon), summing to 17 s.", "Together these used 87 vCPU-minutes."]}}